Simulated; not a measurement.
{"material": "Fd-3m LaMg₂(110) on I4/mmm Bi₂O₂Te(103)", "family": "metals on semiconductors and insulators", "design": {"substrate": "Bi2O2Te", "film": "LaMg2", "fit": 1}, "method": "One abrupt interface between two stoichiometric slabs in vacuum, at 0 K, with the film strained to the substrate. Indices are on the axes of each space group's standard setting. Each crystal was relaxed beforehand in r²SCAN+rVV10 in VASP. The learned potential PET-MAD ranked its faces and endings, and with D3 chose the arrangement, and but for magnetic metals and some other magnets set the film's thinning and inner displacements and each slab's far face, which DFT holds as they are. r²SCAN+rVV10 in our DFT code (PAW, 480 eV, dipole correction) relaxed up to 6 Å on each side of the interface, and the same atoms of each slab alone, for up to three pairs of endings. The values are those of the pair with the highest work of separation less the cost of its two cuts, which is the potential's less what the bare slabs gain in DFT. Band edges are those of the unstrained bulk crystals in HSE06, plus any spin–orbit shift, lined up by the atoms' potentials in each slab's middle, and followed to the interface along any field there. The spin–orbit shifts of Bi₂O₂Te are HSE06's own, on that build. They're how far the whole zone's edges move, against the mean potential, when the coupling is turned on.", "check_against_measurements": {"summary": "The barriers were compared with published measurements on 249 pairs, whatever face was measured and with a pair's two barriers related by its measured gap, and were 0.45 eV off for electrons and 0.53 for holes (root mean square), with the largest misses on wide gaps. Their differences between two substrates under one metal beat predicting none, though for electrons only narrowly without the gaps of over 5 eV, but those between two metals on one substrate didn't: they were 0.44 eV off against 0.38, though 70% of those measured at 0.2 eV or more had the right sign. The works were compared with those of 62 pairs, mostly from liquid drops on ceramics or glass and then raised by 28% (the median by which the solid metals' calculated surface energies exceed their liquids' measured surface tensions), and were 0.76 J/m² too high on average, most of all on nitrides, SiC and diamond, and their differences were worse than predicting none (1.04 against 0.54 J/m²). The dipole is unchecked. Where two metals' barriers were calculated to differ by 0.65 eV or more, the measured difference was typically a third of that, so a ranking of metals is the calculation's, and may not hold in real contacts. The 25 electron barriers that were calculated at 0.6 eV or less, with 1.5 eV or more for holes, were 0.5 eV too low on average. About a fifth of the library was added after this comparison: most of its magnets, ordered alloys and semimetals, every crystal of over 24 atoms, and those with Pr, Nd or a noble gas. Eleven electron barriers with those metals, seven of them Cr's, were then 0.77 eV off, or 0.43 without Cr on BN, which was 2.2 eV too low. Three more were stopped unfinished.", "properties": {"electron barrier": {"bar": "missed, with an error in a change of substrate of 0.63 eV, against a bar of 0.40 and 1.31 for predicting no change", "least_change_taken_as_resolved": "0.65 eV"}, "hole barrier": {"bar": "missed, with an error in a change of substrate of 0.80 eV, against a bar of 0.40 and 1.71 for predicting no change", "least_change_taken_as_resolved": "0.8 eV"}}, "failed": {"a barrier's change between two metals on one substrate": "an error of 0.44 eV, against a bar of 0.40 and 0.38 for predicting no change", "work of separation": "an error in a change of 1.04 J/m², against a bar of 0.45 and 0.54 for predicting no change"}}, "known_limit": "Against measurements of liquid metals on crystals with a gap, this method's works of separation did worse than predicting no change. They are those of ideal, clean faces, and can be many times the measured ones, above all on diamond, SiC and nitrides. Our DFT code often warns that a k-mesh, which is shifted off Γ, lacks the crystal's symmetry. For 107 bulk crystals with that warning, the HSE06 gaps were within 0.1 eV of VASP's. Its effect on the slabs is untested.", "warnings": ["Nothing tests how far the two crystals would react in time, or whether this interface could be grown. Other faces, endings or oxygen contents can give very different values."], "caution": "Some of these results are doubtful; see the notes after them.", "substrate": {"formula": "Bi2O2Te", "space_group": "I4/mmm", "lattice_lengths_A": [3.98, 3.98, 12.696], "face": "(103)", "cells_in_the_ending": 1, "outer_planes_before_relaxing": "O, Bi₂Te at 0.7 Å, O at 1.4 Å, O at 2.9 Å", "on_the_relaxed_bare_face": "each element's outermost atom lies at a depth of 0.0 Å for O, 0.6 Å for Bi and 0.7 Å for Te", "hse06_gap_eV": 0.1, "r2scan_rvv10_gap_without_spin_orbit_coupling_eV": 0.18, "spin_orbit_coupling_included": true, "bare_ionisation_energy_eV": 4.7, "bare_electron_affinity_eV": 4.61}, "film": {"formula": "LaMg2", "space_group": "Fd-3m", "lattice_lengths_A": [8.759, 8.759, 8.759], "face": "(110)", "cells_in_the_ending": 1, "outer_planes_before_relaxing": "Mg, La₂Mg₂ at 1.5 Å (the cut goes through a plane of Mg₂, and leaves it partly filled, with Mg)", "on_the_relaxed_bare_face": "each element's outermost atom lies at a depth of 0.0 Å for Mg and 1.5 Å for La", "note": "The lattice lengths are the unstrained crystal's, and the bare levels the strained film's.", "bare_work_function_eV": 3.55}, "fit": "2 cells of LaMg₂(110) on 3 of Bi₂O₂Te(103), with [1-1-2] along [3-3-1], in 104.0 Å² and 168 atoms; the film is strained by −0.5% and −3.6% in the plane and +1.7% along its normal", "values": {"electron_barrier_eV": null, "hole_barrier_eV": null, "work_of_separation_J_per_m2": 2.18, "shortest_distance_across_A": 2.0, "interface_dipole_eV": null}, "standard_errors": {"electron_barrier_eV": null, "hole_barrier_eV": null, "interface_dipole_eV": null}, "definitions": {"electron_barrier_eV": "The substrate's conduction edge less the Fermi level.", "hole_barrier_eV": "The Fermi level less the substrate's valence edge.", "work_of_separation_J_per_m2": "The energy to part the interface into two relaxed slabs, with the film still strained.", "shortest_distance_across_A": "The shortest distance between an atom of the substrate and one of the film.", "interface_dipole_eV": "How far joining raises the film's levels against the substrate's, from where a common vacuum level puts them.", "standard_errors": "Rough allowances for tied endings, a field in a slab, charge in r²SCAN's bands or a semimetal's gap on the k-mesh. They aren't statistical, and leave out the method's own error."}, "search": ["the learned potential PET-MAD, with D3's dispersion, relaxed 32 placings of 3 pairs of endings, and has a work of separation of 2.20 J/m² for this one", "Bi₂O₂Te ends, before relaxing and in one cell of its face, in O, Bi₂Te at 0.7 Å, O at 1.4 Å, O at 2.9 Å", "LaMg₂ ends, before relaxing and in one cell of its face, in Mg, La₂Mg₂ at 1.5 Å (the cut goes through a plane of Mg₂, and leaves it partly filled, with Mg)"], "other_endings": [], "bonding": "shortest distance across 2.00 Å (Mg–O, the film's atom first); contacts within 1.17 times their covalent radii and 0.7 Å of both atoms' shortest: Mg–O 1.9 per nm² at 2.00–2.01 Å, La–O 4.8 per nm² at 2.16–2.25 Å, Mg–Te 3.8 per nm² at 2.81–3.18 Å, Mg–Bi 1.9 per nm² at 3.12 Å", "structure": {"cell_A": [[-5.97, -8.714, 0.0], [5.97, -8.714, 0.0], [0.0, 0.0, 50.4]], "symbols": "O Bi Te Bi O O Bi Te Bi O O Bi Te Bi O O Bi Te Bi O O Bi Te Bi O O Bi Te Bi O O Bi Te Bi O O Bi Te Bi O O Bi Te Bi O O Bi Te Bi O O Bi Te Bi O O Bi Te Bi O O Bi Te Bi O O Bi Te Bi O O Bi Te Bi O O Bi Te Bi O O Bi Te Bi O O Bi Te Bi O O Bi Te Bi O O Bi Te Bi O O Bi Te Bi O O Bi Te Bi O O Bi Te Bi O O Bi Te Bi O Mg La La Mg Mg Mg Mg La La Mg Mg Mg Mg La La Mg Mg Mg Mg La La Mg Mg Mg Mg La La Mg Mg Mg Mg La La Mg Mg Mg Mg La La Mg Mg Mg Mg La La Mg Mg Mg", "substrate_atoms": 120, "positions_from_the_learned_potential_A": [[-0.01, -2.11, 7.49], [-0.01, -4.29, 8.01], [-2.0, -6.99, 8.11], [3.95, -9.98, 8.26], [-2.0, -3.43, 8.79], [-0.0, -4.68, 10.2], [0.0, -6.98, 10.65], [0.01, -1.05, 10.89], [-1.99, -3.88, 11.14], [-1.99, -6.05, 11.65], [0.0, -7.47, 13.07], [3.98, -9.73, 13.68], [0.0, -3.8, 13.8], [-1.99, -6.58, 13.92], [0.0, -0.12, 14.52], [3.98, -10.2, 15.97], [-1.99, -3.74, 16.58], [0.0, -6.52, 16.7], [0.0, -0.59, 16.81], [-0.0, -2.85, 17.42], [-1.99, -4.21, 18.87], [-1.99, -6.47, 19.48], [3.98, -9.25, 19.6], [0.0, -3.32, 19.71], [-0.0, -5.57, 20.32], [-1.99, -6.94, 21.77], [-0.0, -0.48, 22.38], [-1.99, -3.26, 22.5], [0.0, -6.04, 22.61], [0.0, -8.3, 23.22], [-0.04, -0.87, 24.67], [0.09, -3.14, 25.26], [-2.01, -6.1, 25.47], [4.0, -8.67, 25.42], [4.01, -10.9, 26.16], [-0.17, -3.77, 27.43], [0.08, -5.85, 28.08], [-1.7, -9.16, 29.52], [3.98, -11.58, 28.26], [-2.0, -3.56, 31.13], [-2.0, -10.82, 7.49], [-2.0, -13.01, 8.01], [1.98, -6.99, 8.11], [-4.01, -9.98, 8.26], [1.98, -3.43, 8.79], [-1.99, -13.39, 10.2], [3.98, -6.98, 10.65], [-1.98, -9.76, 10.89], [1.99, -3.88, 11.14], [1.99, -6.05, 11.65], [3.98, -7.47, 13.07], [-3.98, -9.73, 13.68], [-1.99, -12.51, 13.8], [1.99, -6.58, 13.92], [-1.99, -8.84, 14.52], [-3.98, -10.2, 15.97], [1.99, -3.74, 16.58], [3.98, -6.52, 16.7], [-1.99, -9.3, 16.81], [-1.99, -11.56, 17.42], [1.99, -4.21, 18.87], [1.99, -6.47, 19.48], [-3.98, -9.25, 19.6], [-1.99, -12.03, 19.71], [-1.99, -14.29, 20.32], [1.99, -6.94, 21.77], [-1.99, -9.2, 22.38], [1.99, -3.26, 22.5], [3.98, -6.04, 22.61], [3.98, -8.3, 23.22], [-1.95, -9.59, 24.68], [-2.1, -11.86, 25.26], [1.99, -6.0, 25.29], [-3.98, -8.68, 25.45], [-3.99, -10.94, 25.91], [-1.88, -12.45, 27.42], [3.95, -5.84, 28.05], [2.02, -8.38, 29.74], [-3.96, -11.13, 29.22], [2.01, -5.09, 28.91], [1.98, -10.82, 7.49], [1.98, -13.01, 8.01], [-0.01, -15.7, 8.11], [-0.03, -9.98, 8.26], [-0.01, -12.14, 8.79], [1.99, -13.39, 10.2], [-3.98, -6.98, 10.65], [2.0, -9.76, 10.89], [-0.0, -12.59, 11.14], [0.0, -14.76, 11.65], [-3.98, -7.47, 13.07], [-0.0, -9.73, 13.68], [1.99, -12.51, 13.8], [0.0, -15.29, 13.92], [1.99, -8.84, 14.52], [-0.0, -10.2, 15.97], [-0.0, -12.46, 16.58], [-3.98, -6.52, 16.7], [1.99, -9.3, 16.81], [1.99, -11.56, 17.42], [0.0, -12.92, 18.87], [-0.0, -15.18, 19.48], [-0.0, -9.25, 19.6], [1.99, -12.03, 19.71], [1.99, -14.29, 20.32], [0.0, -15.65, 21.77], [1.99, -9.2, 22.38], [-0.0, -11.98, 22.5], [-3.98, -6.04, 22.61], [-3.98, -8.3, 23.22], [1.99, -9.61, 24.69], [1.99, -11.86, 25.28], [0.04, -14.78, 25.48], [-0.03, -8.67, 25.42], [-0.01, -10.94, 26.16], [2.03, -12.21, 27.46], [-3.88, -6.46, 29.56], [-0.21, -0.4, 29.62], [0.0, -11.65, 28.26], [0.11, -12.32, 31.13], [-3.9, -9.85, 42.91], [-3.9, -6.77, 41.37], [-0.91, -8.87, 41.41], [0.57, -12.14, 41.43], [-2.41, -12.14, 41.43], [-0.91, -5.68, 39.98], [-3.9, -9.97, 39.88], [-0.92, -11.15, 38.35], [2.07, -4.58, 38.4], [-2.4, -7.84, 38.34], [0.58, -7.84, 38.34], [-3.9, -10.03, 36.8], [-0.91, -5.67, 36.81], [-3.91, -6.77, 35.24], [-0.86, -8.88, 35.2], [0.54, -12.22, 35.25], [-2.44, -12.24, 35.2], [-0.76, -5.74, 33.65], [-3.9, -9.83, 33.89], [-1.45, -11.13, 32.01], [2.05, -5.27, 31.13], [-2.46, -7.71, 32.1], [0.46, -8.16, 32.07], [-1.33, -5.35, 30.56], [2.07, -9.85, 42.91], [2.07, -6.77, 41.37], [5.06, -8.87, 41.41], [0.57, -3.43, 41.43], [3.56, -12.14, 41.43], [-0.91, -14.4, 39.98], [2.07, -9.97, 39.88], [-0.92, -2.43, 38.35], [2.07, -13.3, 38.4], [3.57, -7.84, 38.34], [0.58, -16.55, 38.34], [2.07, -10.03, 36.8], [-0.91, -14.39, 36.81], [2.08, -6.83, 35.19], [4.99, -8.87, 35.21], [0.62, -3.53, 35.23], [-2.37, -3.51, 35.25], [-1.07, -14.46, 33.63], [2.07, -9.99, 33.82], [-0.42, -2.42, 32.07], [2.05, -12.96, 32.06], [3.68, -8.16, 32.02], [0.65, -16.43, 32.11], [-0.52, -14.11, 30.51]], "relaxed_positions_A": [[-0.01, -2.11, 7.49], [-0.01, -4.29, 8.01], [-2.0, -6.99, 8.11], [3.95, -9.98, 8.26], [-2.0, -3.43, 8.79], [-0.0, -4.68, 10.2], [0.0, -6.98, 10.65], [0.01, -1.05, 10.89], [-1.99, -3.88, 11.14], [-1.99, -6.05, 11.65], [0.0, -7.47, 13.07], [3.98, -9.73, 13.68], [0.0, -3.8, 13.8], [-1.99, -6.58, 13.92], [0.0, -0.12, 14.52], [3.98, -10.2, 15.97], [-1.99, -3.74, 16.58], [0.0, -6.52, 16.7], [0.0, -0.59, 16.81], [0.0, -2.85, 17.42], [-1.99, -4.21, 18.87], [-1.99, -6.47, 19.48], [3.98, -9.25, 19.6], [0.0, -3.32, 19.71], [0.0, -5.57, 20.32], [-1.99, -6.94, 21.77], [0.0, -0.48, 22.38], [-1.99, -3.26, 22.5], [0.0, -6.04, 22.61], [0.0, -8.3, 23.22], [-0.03, -0.85, 24.65], [0.1, -3.17, 25.27], [-2.0, -6.09, 25.49], [4.04, -8.67, 25.43], [4.12, -10.95, 26.15], [0.02, -3.8, 27.42], [0.1, -5.89, 28.08], [-1.71, -9.17, 29.35], [4.07, -11.67, 28.28], [-2.03, -3.48, 31.04], [-2.0, -10.82, 7.49], [-2.0, -13.01, 8.01], [1.98, -6.99, 8.11], [-4.01, -9.98, 8.26], [1.98, -3.43, 8.79], [-1.99, -13.39, 10.2], [3.98, -6.98, 10.65], [-1.98, -9.76, 10.89], [1.99, -3.88, 11.14], [1.99, -6.05, 11.65], [3.98, -7.47, 13.07], [-3.98, -9.73, 13.68], [-1.99, -12.51, 13.8], [1.99, -6.58, 13.92], [-1.99, -8.84, 14.52], [-3.98, -10.2, 15.97], [1.99, -3.74, 16.58], [3.98, -6.52, 16.7], [-1.99, -9.3, 16.81], [-1.99, -11.56, 17.42], [1.99, -4.21, 18.87], [1.99, -6.47, 19.48], [-3.98, -9.25, 19.6], [-1.99, -12.03, 19.71], [-1.99, -14.29, 20.32], [1.99, -6.94, 21.77], [-1.99, -9.2, 22.38], [1.99, -3.26, 22.5], [3.98, -6.04, 22.61], [3.98, -8.3, 23.22], [-1.96, -9.57, 24.66], [-2.09, -11.89, 25.26], [1.99, -6.03, 25.27], [-3.98, -8.68, 25.45], [-3.98, -10.91, 25.89], [-2.02, -12.51, 27.41], [3.92, -5.9, 28.06], [2.03, -8.4, 29.83], [-3.95, -11.18, 29.03], [2.01, -5.14, 28.95], [1.98, -10.82, 7.49], [1.98, -13.01, 8.01], [-0.01, -15.7, 8.11], [-0.03, -9.98, 8.26], [-0.01, -12.14, 8.79], [1.99, -13.39, 10.2], [-3.98, -6.98, 10.65], [2.0, -9.76, 10.89], [-0.0, -12.59, 11.14], [0.0, -14.76, 11.65], [-3.98, -7.47, 13.07], [0.0, -9.73, 13.68], [1.99, -12.51, 13.8], [0.0, -15.29, 13.92], [1.99, -8.84, 14.52], [0.0, -10.2, 15.97], [0.0, -12.46, 16.58], [-3.98, -6.52, 16.7], [1.99, -9.3, 16.81], [1.99, -11.56, 17.42], [0.0, -12.92, 18.87], [0.0, -15.18, 19.48], [0.0, -9.25, 19.6], [1.99, -12.03, 19.71], [1.99, -14.29, 20.32], [0.0, -15.65, 21.77], [1.99, -9.2, 22.38], [0.0, -11.98, 22.5], [-3.98, -6.04, 22.61], [-3.98, -8.3, 23.22], [2.0, -9.63, 24.72], [1.97, -11.8, 25.33], [0.03, -14.78, 25.49], [-0.06, -8.64, 25.43], [-0.11, -10.99, 26.13], [2.01, -11.8, 27.5], [-3.91, -6.46, 29.6], [-0.2, -0.43, 29.39], [-0.07, -11.71, 28.26], [0.13, -12.23, 31.02], [-3.91, -9.85, 42.99], [-3.92, -6.76, 41.45], [-0.92, -8.87, 41.49], [0.56, -12.13, 41.51], [-2.43, -12.14, 41.51], [-0.93, -5.68, 40.05], [-3.91, -9.96, 39.96], [-0.93, -11.14, 38.43], [2.05, -4.58, 38.48], [-2.42, -7.84, 38.42], [0.56, -7.83, 38.42], [-3.91, -10.03, 36.88], [-0.93, -5.67, 36.89], [-3.92, -6.81, 35.28], [-0.84, -8.84, 35.22], [0.54, -12.23, 35.28], [-2.43, -12.22, 35.25], [-0.81, -5.71, 33.66], [-3.91, -9.85, 33.95], [-1.45, -11.08, 31.96], [2.03, -5.23, 31.18], [-2.47, -7.7, 32.07], [0.46, -8.12, 32.14], [-1.36, -5.31, 30.58], [2.06, -9.85, 42.99], [2.05, -6.76, 41.45], [5.05, -8.87, 41.49], [0.56, -3.42, 41.51], [3.54, -12.14, 41.51], [-0.93, -14.39, 40.05], [2.06, -9.96, 39.96], [-0.93, -2.43, 38.43], [2.05, -13.29, 38.48], [3.55, -7.84, 38.42], [0.56, -16.54, 38.42], [2.06, -10.03, 36.88], [-0.93, -14.38, 36.89], [2.06, -6.83, 35.34], [4.96, -8.84, 35.22], [0.58, -3.51, 35.26], [-2.4, -3.52, 35.28], [-1.05, -14.42, 33.65], [2.06, -10.0, 33.89], [-0.44, -2.37, 31.98], [2.04, -12.86, 32.03], [3.65, -8.1, 32.11], [0.61, -16.42, 32.07], [-0.52, -14.06, 30.54]], "largest_force_eV_per_A": 0.068}, "notes_on_the_results": {"warnings": ["Spin–orbit coupling may close or invert Bi₂O₂Te's gap, so its edges may be out by a few tenths of an eV.", "The Fermi level has reached r²SCAN's own conduction band, whose carriers hold it back, so the barriers are less sure. The edges are read just behind the relaxed atoms.", "The joined cell has rearranged, moving an atom of O in Bi₂O₂Te by 2.5 Å and an atom of La in LaMg₂ by 1.2 Å, and another search could end elsewhere.", "The crystals have begun to react or mix, and the values include that. These atoms have lost at least half of their shortest bonds to their own crystal, and are bonded to the other: 2 O of Bi₂O₂Te (from Bi to Mg) and 1 Bi of Bi₂O₂Te (from O to Mg).", "The comparison with measurements had no search of the whole zone, and took every spin–orbit shift from r²SCAN, so it doesn't test how the edges of Bi₂O₂Te are found here."], "why_null": "Values of electron_barrier_eV, hole_barrier_eV and interface_dipole_eV that aren't known to be sound are left out."}, "run_times": ["structure search with the learned potential PET-MAD and D3 (168 atoms): 554 s on 16 vCPUs (AMD EPYC).", "r²SCAN+rVV10 potentials and edges of a bulk crystal in our DFT code (5 atoms): 5 s on 16 vCPUs (Intel Xeon).", "HSE06 band edges of a bulk crystal in our DFT code (5 atoms): 6 s on 16 vCPUs (AMD EPYC).", "r²SCAN+rVV10 relaxation of a slab in our DFT code, 3 runs (48 to 168 atoms): 66 to 884 s each on 16 vCPUs (Intel Xeon).", "r²SCAN+rVV10 single point of a slab in our DFT code (168 atoms): 252 s on 60 vCPUs (AMD EPYC).", "r²SCAN+rVV10 single point of a slab in our DFT code, 2 runs (48 to 120 atoms): 132 to 286 s each on 16 vCPUs (Intel Xeon).", "HSE06 band edges of Bi₂O₂Te, at listed points and over the zone, in our DFT code (5 atoms): 12 s on 16 vCPUs (AMD EPYC).", "HSE06 band edges of Bi₂O₂Te over the zone, without and with spin–orbit coupling, each started from r²SCAN, in our DFT code (5 atoms): 234 s on 16 vCPUs (Intel Xeon)."]}